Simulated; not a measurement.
{"property": "segregation of a dopant, solute or vacancy to a planar fault", "host": "Ru", "host_structure": "hcp", "fault": "coherent twin boundary on (1 0 -1 1)", "guest": "Mg on a site of Ru", "series": ["Guests on sites of Ru at the coherent twin boundary on (1 0 -1 1) in hcp Ru"], "definition": "A segregation energy is that of the cell with the guest at a site, less that with it at the reference, 8.4 Å from the fault's middle. A negative one means that the fault binds the guest. The crystal is mirrored across the boundary.", "method": "r²SCAN, with plane waves and PAW, in a fixed periodic cell of 252 sites, in which the faults lie 19 Å apart and the guest 9.7 Å from its images. The learned potential PET-MAD, which knows no charge, relaxed 15 starts, with the guest or its neighbours pushed off each site. r²SCAN relaxed every atom, from each ideal site, keeping each start's symmetry. The plane waves faded out smoothly about a cutoff of 450 eV, with Gaussian smearing of 0.2 eV, and energies are taken to zero width. It was relaxed on 4×3×1 k-points, and its energy is on 7×6×1 (generalised). The DFT code's search for lower electronic states ran on each final structure, on the coarser mesh, and included magnetic ones. PBEsol and RPBE repeated the main sites as single points on r²SCAN's structures, at 360 and 360 eV. The structures were scaled by 0.996 for PBEsol and 1.011 for RPBE, which brings the pure host to that functional's own volume. There is no spin–orbit coupling, and no vibration or temperature. Neighbours are listed out to 3.22 Å, or to 1.22 times the nearest one's distance if that is more.", "known_errors": "These segregation energies haven't been checked against measurements. Wider or longer cells, or denser k-meshes, moved the energies of ten substitutional solutes in nonmagnetic elemental metals by 0.005 eV (5%) on average, and at most by 0.02. Larger cells weren't tried in compounds. A search with three times the starts and no symmetry changed one of 13 cases drawn at random, none of them an interstitial, by over 0.01 eV. That was Ni in TiN, by 0.06, which can leave its site in several directions. A metal's expansion is an estimate, corrected by the finer mesh's stress and a guessed stiffness, and can differ by 0.05 Å from its relaxed structure's.", "segregation_energy_on_the_tighter_site_in_the_fault's_middle_plane_eV": {"r2SCAN": -0.163, "PBEsol": -0.166, "RPBE": -0.126}, "agreement": "The methods agree on the sign. They span 0.04, or 26% of their mean size.", "lowest_site_near_the_fault": {"height_ang": 0.0, "segregation_energy_eV": {"r2SCAN": -0.193, "PBEsol": -0.206, "RPBE": -0.199}}, "sites": [{"height_ang": 0.0, "segregation_energy_eV": {"r2SCAN": -0.163, "PBEsol": -0.166, "RPBE": -0.126}, "r2SCAN": {"without_the_guest": {"neighbours_ang": "2 Ru at 2.526, 4 Ru at 2.610, 2 Ru at 2.617, 1 Ru at 2.623, 2 Ru at 2.704", "bader_charge_e": 0.0}, "neighbours_ang": "2 Ru at 2.582, 5 Ru at 2.650, 2 Ru at 2.679, 2 Ru at 2.715", "move_off_the_site_ang": 0.04, "bader_charge_e": 1.58, "segregation_on_the_coarser_mesh_eV": -0.186}}, {"height_ang": 0.0, "segregation_energy_eV": {"r2SCAN": -0.193, "PBEsol": -0.206, "RPBE": -0.199}, "r2SCAN": {"without_the_guest": {"neighbours_ang": "2 Ru at 2.617, 1 Ru at 2.623, 2 Ru at 2.704, 4 Ru at 2.726, 4 Ru at 2.886", "bader_charge_e": 0.0}, "neighbours_ang": "2 Ru at 2.646, 1 Ru at 2.656, 2 Ru at 2.748, 4 Ru at 2.787, 4 Ru at 2.914", "move_off_the_site_ang": 0.01, "bader_charge_e": 1.6, "segregation_on_the_coarser_mesh_eV": -0.223}}, {"height_ang": -1.89, "segregation_energy_eV": {"r2SCAN": -0.095}, "r2SCAN": {"without_the_guest": {"neighbours_ang": "3 Ru at 2.609, 1 Ru at 2.675, 2 Ru at 2.685, 2 Ru at 2.704, 2 Ru at 2.716, 2 Ru at 2.726", "bader_charge_e": -0.01}, "neighbours_ang": "1 Ru at 2.613, 2 Ru at 2.658, 2 Ru at 2.704, 1 Ru at 2.729, 2 Ru at 2.744, 2 Ru at 2.775, 2 Ru at 2.785", "move_off_the_site_ang": 0.08, "bader_charge_e": 1.59, "segregation_on_the_coarser_mesh_eV": -0.117}}, {"height_ang": -8.07, "segregation_energy_eV": {"r2SCAN": 0.016}, "r2SCAN": {"without_the_guest": {"neighbours_ang": "6 Ru at 2.642, 6 Ru at 2.705", "bader_charge_e": 0.0}, "neighbours_ang": "5 Ru at 2.692, 1 Ru at 2.697, 6 Ru at 2.740", "move_off_the_site_ang": 0.0, "bader_charge_e": 1.6, "segregation_on_the_coarser_mesh_eV": 0.01}}, {"height_ang": -8.41, "role": "the reference", "stands_at_eV": 0.0, "r2SCAN": {"without_the_guest": {"neighbours_ang": "6 Ru at 2.643, 4 Ru at 2.702, 2 Ru at 2.705", "bader_charge_e": 0.0}, "neighbours_ang": "5 Ru at 2.692, 1 Ru at 2.699, 4 Ru at 2.736, 2 Ru at 2.744", "move_off_the_site_ang": 0.0, "bader_charge_e": 1.6}}], "relaxation_volume_at_the_reference_from_the_cell's_pressure_r2SCAN_ang3": 2.5, "clean_fault_r2SCAN": {"energy_mJ_per_m2": 589, "expansion_along_the_normal_ang": 0.06, "volume_for_each_site_ang3": 13.55}, "perfect_crystal_r2SCAN": {"space_group": "P6_3/mmc (194)", "unstrained_cell_to_which_the_indices_refer": {"a_ang": 2.704, "b_ang": 2.704, "c_ang": 4.263, "alpha": 90.0, "beta": 90.0, "gamma": 120.0}, "bulk_modulus_at_fixed_shape_and_sites_GPa": 338}, "structures_r2SCAN": {"about": "The atoms are those nearest the guest, in Å from it, with z along the fault's normal.", "cell_ang": [[0.0, -9.727, 0.0], [9.465, 4.864, 0.0], [0.0, 0.0, 37.078]], "at_a_height_of_0.0_ang": ["Mg 0.000 0.000 0.000", "Ru 0.000 -1.170 -2.302", "Ru 0.000 -1.170 2.302", "Ru 0.000 2.648 0.000", "Ru 1.390 1.166 -1.932", "Ru 1.390 1.166 1.932", "Ru -1.390 1.166 -1.932", "Ru -1.390 1.166 1.932", "Ru 1.334 -2.323 0.000", "Ru -1.334 -2.323 0.000", "Ru 2.714 -0.049 0.000", "Ru -2.714 -0.049 0.000", "Ru 2.694 -1.132 -2.275", "Ru 2.694 -1.132 2.275", "Ru -2.694 -1.132 -2.275", "Ru -2.694 -1.132 2.275", "Ru -2.699 2.564 0.000", "Ru 2.699 2.564 0.000", "Ru 0.000 -3.700 -1.867", "Ru 0.000 -3.700 1.867", "Ru 1.352 -0.015 -4.300", "Ru 1.352 -0.015 4.300", "Ru -1.352 -0.015 -4.300", "Ru -1.352 -0.015 4.300", "Ru 0.000 2.242 -3.966", "Ru 0.000 2.242 3.966", "Ru -1.351 3.735 -2.273", "Ru -1.351 3.735 2.273", "Ru 1.351 3.735 -2.273", "Ru 1.351 3.735 2.273"], "at_the_reference": ["Mg 0.000 0.000 0.000", "Ru 1.364 2.290 0.360", "Ru -1.364 2.290 0.360", "Ru -1.363 -1.531 -1.746", "Ru 1.363 -1.531 -1.746", "Ru 0.000 -2.674 0.327", "Ru 0.000 1.160 2.437", "Ru -1.371 -1.129 2.081", "Ru 1.371 -1.129 2.081", "Ru 2.737 0.000 0.005", "Ru -2.737 0.000 0.005", "Ru 1.366 1.139 -2.089", "Ru -1.366 1.139 -2.089", "Ru -2.697 -2.606 0.342", "Ru 2.697 -2.606 0.342", "Ru 0.000 3.361 -1.710", "Ru 2.696 1.119 2.391", "Ru 0.000 -0.371 -3.755", "Ru -2.696 1.119 2.391", "Ru 0.000 -3.728 -2.050", "Ru 0.000 3.733 2.044", "Ru -1.354 -3.744 2.396", "Ru 1.354 -3.744 2.396", "Ru 1.352 0.000 4.448", "Ru -1.352 0.000 4.448", "Ru 4.058 2.252 0.344", "Ru -4.058 2.252 0.344", "Ru -2.705 -0.370 -3.770", "Ru -4.060 -1.495 -1.718", "Ru 2.705 -0.370 -3.770"]}, "run_times": ["r²SCAN relaxation of the perfect crystal, in the DFT code (2 atoms): 19 s on 8 vCPUs (AMD EPYC).", "a search of a boundary's structures on the learned potential PET-MAD (36 atoms): 39 s on 16 vCPUs (Intel Xeon).", "r²SCAN relaxation of a fault, with single points of it and of the perfect crystal, in the DFT code (36 atoms): 875 s on 16 vCPUs (AMD EPYC).", "a search of a guest's sites and forms on the learned potential PET-MAD (252 atoms): 99 s on 16 vCPUs (AMD EPYC).", "r²SCAN runs of the wide cell without a guest, in the DFT code, 2 runs (252 atoms): 566 to 3,319 s each on 16 vCPUs (AMD EPYC, Intel Xeon).", "r²SCAN relaxation and single point of a guest at one site, in the DFT code, 5 runs (252 atoms): 2,293 to 6,713 s each on 32 vCPUs (AMD EPYC, AMD EPYC 9755, Intel Xeon).", "PBEsol search for the perfect crystal's volume, in the DFT code (2 atoms): 7 s on 8 vCPUs (AMD EPYC).", "PBEsol single points on r²SCAN's structures, in the DFT code, 3 runs (252 atoms): 3,034 to 4,074 s each on 32 vCPUs (AMD EPYC 9755, Intel Xeon).", "RPBE search for the perfect crystal's volume, in the DFT code (2 atoms): 9 s on 8 vCPUs (AMD EPYC).", "RPBE single points on r²SCAN's structures, in the DFT code, 3 runs (252 atoms): 1,967 to 2,268 s each on 32 vCPUs (AMD EPYC 9755)."]}